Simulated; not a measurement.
{"material": "P4/nmm HfSiS(001) on P-3m1 Rb₂PtC₂(10-10)", "family": "metals on semiconductors and insulators", "design": {"substrate": "Rb2PtC2", "film": "HfSiS", "fit": 1}, "method": "One abrupt interface between two stoichiometric slabs in vacuum, at 0 K, with the film strained to the substrate. Indices are on the axes of each space group's standard setting. Each crystal was relaxed beforehand in r²SCAN+rVV10 in VASP. The learned potential PET-MAD ranked its faces and endings, and with D3 chose the arrangement, and but for magnetic metals and some other magnets set the film's thinning and inner displacements and each slab's far face, which DFT holds as they are. r²SCAN+rVV10 in our DFT code (PAW, 480 eV, dipole correction) relaxed up to 6 Å on each side of the interface, and the same atoms of each slab alone, for up to three pairs of endings. The values are those of the pair with the highest work of separation less the cost of its two cuts, which is the potential's less what the bare slabs gain in DFT. Band edges are those of the unstrained bulk crystals in HSE06, plus any spin–orbit shift from r²SCAN in VASP, lined up by the atoms' potentials in each slab's middle, and followed to the interface along any field there.", "check_against_measurements": {"summary": "The barriers were compared with published measurements on 249 pairs, whatever face was measured and with a pair's two barriers related by its measured gap, and were 0.45 eV off for electrons and 0.53 for holes (root mean square), with the largest misses on wide gaps. Their differences between two substrates under one metal beat predicting none, though for electrons only narrowly without the gaps of over 5 eV, but those between two metals on one substrate didn't: they were 0.44 eV off against 0.38, though 70% of those measured at 0.2 eV or more had the right sign. The works were compared with those of 62 pairs, mostly from liquid drops on ceramics or glass and then raised by 28% (the median by which the solid metals' calculated surface energies exceed their liquids' measured surface tensions), and were 0.76 J/m² too high on average, most of all on nitrides, SiC and diamond, and their differences were worse than predicting none (1.04 against 0.54 J/m²). The dipole is unchecked. Where two metals' barriers were calculated to differ by 0.65 eV or more, the measured difference was typically a third of that, so a ranking of metals is the calculation's, and may not hold in real contacts. The 25 electron barriers that were calculated at 0.6 eV or less, with 1.5 eV or more for holes, were 0.5 eV too low on average. About a fifth of the library was added after this comparison: most of its magnets, ordered alloys and semimetals, every crystal of over 24 atoms, and those with Pr, Nd or a noble gas. Eleven electron barriers with those metals, seven of them Cr's, were then 0.77 eV off, or 0.43 without Cr on BN, which was 2.2 eV too low. Three more were stopped unfinished.", "properties": {"electron barrier": {"bar": "missed, with an error in a change of substrate of 0.63 eV, against a bar of 0.40 and 1.31 for predicting no change", "least_change_taken_as_resolved": "0.65 eV"}, "hole barrier": {"bar": "missed, with an error in a change of substrate of 0.80 eV, against a bar of 0.40 and 1.71 for predicting no change", "least_change_taken_as_resolved": "0.8 eV"}}, "failed": {"a barrier's change between two metals on one substrate": "an error of 0.44 eV, against a bar of 0.40 and 0.38 for predicting no change", "work of separation": "an error in a change of 1.04 J/m², against a bar of 0.45 and 0.54 for predicting no change"}}, "known_limit": "Against measurements of liquid metals on crystals with a gap, this method's works of separation did worse than predicting no change. They are those of ideal, clean faces, and can be many times the measured ones, above all on diamond, SiC and nitrides.", "warnings": ["Nothing tests how far the two crystals would react in time, or whether this interface could be grown. Other faces, endings or oxygen contents can give very different values."], "caution": "Some of these results are doubtful; see the notes after them.", "substrate": {"formula": "Rb2PtC2", "space_group": "P-3m1", "lattice_lengths_A": [5.352, 5.352, 5.191], "face": "(10-10)", "cells_in_the_ending": 1, "outer_planes_before_relaxing": "Rb, PtC₂ at 1.5 Å", "on_the_relaxed_bare_face": "each element's outermost atom lies at a depth of 0.0 Å for Rb, 1.4 Å for C and 1.4 Å for Pt", "hse06_gap_eV": 1.49, "r2scan_rvv10_gap_without_spin_orbit_coupling_eV": 1.19, "spin_orbit_coupling_included": true, "bare_ionisation_energy_eV": 1.95, "bare_electron_affinity_eV": 0.46}, "film": {"formula": "HfSiS", "space_group": "P4/nmm", "lattice_lengths_A": [3.515, 3.515, 7.999], "face": "(001)", "cells_in_the_ending": 1, "outer_planes_before_relaxing": "S, Hf at 0.9 Å", "on_the_relaxed_bare_face": "each element's outermost atom lies at a depth of 0.0 Å for S, 1.0 Å for Hf and 3.1 Å for Si", "note": "The lattice lengths are the unstrained crystal's, and the bare levels the strained film's.", "bare_work_function_eV": 4.71}, "fit": "9 cells of HfSiS(001) on 4 of Rb₂PtC₂(10-10), with [010] along [0001], in 111.1 Å² and 208 atoms; the film is strained by +1.5% and −1.6% in the plane and +0.3% along its normal", "values": {"electron_barrier_eV": 1.37, "hole_barrier_eV": 0.11, "work_of_separation_J_per_m2": 0.42, "shortest_distance_across_A": 3.22, "interface_dipole_eV": 2.87}, "standard_errors": {}, "definitions": {"electron_barrier_eV": "The substrate's conduction edge less the Fermi level.", "hole_barrier_eV": "The Fermi level less the substrate's valence edge.", "work_of_separation_J_per_m2": "The energy to part the interface into two relaxed slabs, with the film still strained.", "shortest_distance_across_A": "The shortest distance between an atom of the substrate and one of the film.", "interface_dipole_eV": "How far joining raises the film's levels against the substrate's, from where a common vacuum level puts them."}, "search": ["the learned potential PET-MAD, with D3's dispersion, relaxed 32 placings, and has a work of separation of 0.46 J/m² for this one", "Rb₂PtC₂ ends, before relaxing and in one cell of its face, in Rb, PtC₂ at 1.5 Å", "HfSiS ends, before relaxing and in one cell of its face, in S, Hf at 0.9 Å"], "other_endings": [], "bonding": "shortest distance across 3.22 Å (S–Rb, the film's atom first); contacts within 1.17 times their covalent radii and 0.7 Å of both atoms' shortest: S–Rb 6.3 per nm² at 3.22–3.80 Å, Hf–Rb 0.9 per nm² at 3.95 Å", "structure": {"cell_A": [[10.381, 0.0, 0.0], [0.0, 10.704, 0.0], [0.0, 0.0, 51.84]], "symbols": "Rb Pt C C Rb Rb Pt C C Rb Rb Pt C C Rb Rb Pt C C Rb Rb Pt C C Rb Rb Pt C C Rb Rb Pt C C Rb Rb Pt C C Rb Rb Pt C C Rb Rb Pt C C Rb Rb Pt C C Rb Rb Pt C C Rb Rb Pt C C Rb Rb Pt C C Rb Rb Pt C C Rb Rb Pt C C Rb Rb Pt C C Rb Rb Pt C C Rb Rb Pt C C Rb Rb Pt C C Rb S Hf Si Si Hf S S Hf Si Si Hf S S Hf Si Si Hf S S Hf Si Si Hf S S Hf Si Si Hf S S Hf Si Si Hf S S Hf Si Si Hf S S Hf Si Si Hf S S Hf Si Si Hf S S Hf Si Si Hf S S Hf Si Si Hf S S Hf Si Si Hf S S Hf Si Si Hf S S Hf Si Si Hf S S Hf Si Si Hf S S Hf Si Si Hf S S Hf Si Si Hf S S Hf Si Si Hf S", "substrate_atoms": 100, "positions_from_the_learned_potential_A": [[1.63, 2.68, 6.58], [10.16, 10.7, 7.98], [3.01, 10.7, 8.0], [1.75, 10.7, 8.02], [3.74, 2.67, 9.58], [1.41, 5.35, 11.06], [0.0, 2.68, 12.6], [3.23, 2.68, 12.6], [1.96, 2.68, 12.6], [3.72, 0.0, 14.15], [1.47, 2.68, 15.69], [0.0, 0.0, 17.24], [3.23, 0.0, 17.24], [1.96, 0.0, 17.24], [3.72, 2.68, 18.78], [1.47, 5.35, 20.33], [0.0, 2.68, 21.87], [3.23, 2.68, 21.87], [1.96, 2.68, 21.87], [3.72, 0.0, 23.4], [1.37, 2.69, 24.96], [0.04, 0.01, 26.43], [3.27, 10.68, 26.39], [2.0, 10.7, 26.42], [3.65, 2.65, 27.92], [1.63, 8.03, 6.58], [10.16, 5.34, 7.98], [3.01, 5.35, 8.0], [1.75, 5.35, 8.02], [3.74, 8.03, 9.58], [1.41, 0.0, 11.06], [0.0, 8.03, 12.6], [3.23, 8.03, 12.6], [1.96, 8.03, 12.6], [3.72, 5.35, 14.15], [1.47, 8.03, 15.69], [0.0, 5.35, 17.24], [3.23, 5.35, 17.24], [1.96, 5.35, 17.24], [3.72, 8.03, 18.78], [1.47, 10.7, 20.33], [0.0, 8.03, 21.87], [3.23, 8.03, 21.87], [1.96, 8.03, 21.87], [3.74, 5.36, 23.42], [1.44, 8.03, 24.99], [0.01, 5.36, 26.45], [3.24, 5.39, 26.42], [1.97, 5.37, 26.44], [3.7, 8.08, 28.14], [6.82, 2.68, 6.58], [4.97, 10.7, 7.98], [8.2, 10.7, 8.0], [6.94, 10.7, 8.02], [8.93, 2.67, 9.58], [6.6, 5.35, 11.06], [5.19, 2.68, 12.6], [8.42, 2.68, 12.6], [7.15, 2.68, 12.6], [8.91, 0.0, 14.15], [6.66, 2.68, 15.69], [5.19, 0.0, 17.24], [8.42, 0.0, 17.24], [7.15, 0.0, 17.24], [8.91, 2.68, 18.78], [6.66, 5.35, 20.33], [5.19, 2.68, 21.87], [8.42, 2.68, 21.87], [7.15, 2.68, 21.87], [8.91, 10.7, 23.44], [6.65, 2.7, 25.01], [5.23, 10.69, 26.39], [8.46, 0.0, 26.45], [7.19, 10.7, 26.45], [8.98, 2.66, 28.16], [6.82, 8.03, 6.58], [4.97, 5.34, 7.98], [8.2, 5.35, 8.0], [6.94, 5.35, 8.02], [8.93, 8.03, 9.58], [6.6, 0.0, 11.06], [5.19, 8.03, 12.6], [8.42, 8.03, 12.6], [7.15, 8.03, 12.6], [8.91, 5.35, 14.15], [6.66, 8.03, 15.69], [5.19, 5.35, 17.24], [8.42, 5.35, 17.24], [7.15, 5.35, 17.24], [8.91, 8.03, 18.78], [6.66, 10.7, 20.33], [5.19, 8.03, 21.87], [8.42, 8.03, 21.87], [7.15, 8.03, 21.87], [8.91, 5.36, 23.44], [6.67, 8.02, 25.01], [5.2, 5.38, 26.43], [8.43, 5.36, 26.48], [7.16, 5.36, 26.49], [8.95, 8.07, 28.25], [5.64, 4.67, 45.26], [7.37, 6.46, 44.28], [5.63, 6.46, 42.15], [7.36, 4.68, 42.17], [5.64, 4.67, 40.03], [7.37, 6.46, 39.14], [5.64, 4.68, 37.2], [7.37, 6.46, 36.31], [5.63, 6.46, 34.17], [7.36, 4.68, 34.19], [5.64, 4.69, 32.08], [7.37, 6.47, 31.06], [9.1, 4.67, 45.26], [0.45, 6.46, 44.28], [9.1, 6.46, 42.15], [0.44, 4.68, 42.17], [9.1, 4.67, 40.03], [0.45, 6.46, 39.14], [9.1, 4.68, 37.2], [0.44, 6.46, 36.31], [9.09, 6.46, 34.18], [0.44, 4.68, 34.18], [9.1, 4.69, 32.08], [0.44, 6.47, 31.05], [2.18, 4.67, 45.26], [3.91, 6.46, 44.28], [2.17, 6.46, 42.15], [3.9, 4.68, 42.17], [2.18, 4.67, 40.03], [3.91, 6.46, 39.14], [2.17, 4.68, 37.2], [3.9, 6.46, 36.31], [2.17, 6.46, 34.17], [3.9, 4.68, 34.18], [2.17, 4.69, 32.07], [3.9, 6.46, 31.07], [5.64, 1.11, 45.26], [7.37, 2.89, 44.28], [5.63, 2.89, 42.15], [7.36, 1.11, 42.17], [5.64, 1.11, 40.03], [7.37, 2.89, 39.14], [5.64, 1.11, 37.2], [7.37, 2.89, 36.31], [5.63, 2.89, 34.17], [7.36, 1.11, 34.19], [5.64, 1.1, 32.07], [7.36, 2.89, 31.07], [9.1, 1.11, 45.26], [0.45, 2.89, 44.28], [9.1, 2.89, 42.15], [0.44, 1.11, 42.17], [9.1, 1.11, 40.03], [0.45, 2.89, 39.14], [9.1, 1.11, 37.2], [0.44, 2.89, 36.31], [9.09, 2.89, 34.17], [0.44, 1.11, 34.19], [9.1, 1.1, 32.08], [0.44, 2.89, 31.05], [2.18, 1.11, 45.26], [3.91, 2.89, 44.28], [2.17, 2.89, 42.15], [3.9, 1.11, 42.17], [2.18, 1.11, 40.03], [3.91, 2.89, 39.14], [2.17, 1.11, 37.2], [3.9, 2.89, 36.31], [2.17, 2.89, 34.17], [3.9, 1.11, 34.18], [2.17, 1.1, 32.07], [3.91, 2.89, 31.11], [5.64, 8.24, 45.26], [7.37, 10.03, 44.28], [5.63, 10.03, 42.15], [7.36, 8.24, 42.17], [5.64, 8.24, 40.03], [7.37, 10.03, 39.14], [5.64, 8.24, 37.2], [7.37, 10.03, 36.31], [5.63, 10.03, 34.17], [7.36, 8.24, 34.19], [5.64, 8.25, 32.08], [7.38, 10.02, 31.05], [9.1, 8.24, 45.26], [0.45, 10.03, 44.28], [9.1, 10.03, 42.15], [0.44, 8.24, 42.17], [9.1, 8.24, 40.03], [0.45, 10.03, 39.14], [9.1, 8.24, 37.2], [0.44, 10.03, 36.31], [9.09, 10.03, 34.18], [0.44, 8.24, 34.19], [9.1, 8.25, 32.1], [0.44, 10.01, 31.05], [2.18, 8.24, 45.26], [3.91, 10.03, 44.28], [2.17, 10.03, 42.15], [3.9, 8.24, 42.17], [2.18, 8.24, 40.03], [3.91, 10.03, 39.14], [2.17, 8.24, 37.2], [3.9, 10.03, 36.31], [2.17, 10.03, 34.17], [3.9, 8.24, 34.19], [2.17, 8.25, 32.08], [3.9, 10.02, 31.04]], "relaxed_positions_A": [[1.63, 2.68, 6.58], [10.16, 10.7, 7.98], [3.01, 10.7, 8.0], [1.75, 10.7, 8.02], [3.74, 2.67, 9.58], [1.41, 5.35, 11.06], [0.0, 2.68, 12.6], [3.23, 2.68, 12.6], [1.96, 2.68, 12.6], [3.72, 0.0, 14.15], [1.47, 2.68, 15.69], [0.0, 0.0, 17.24], [3.23, 0.0, 17.24], [1.96, 0.0, 17.24], [3.72, 2.68, 18.78], [1.47, 5.35, 20.33], [0.0, 2.68, 21.87], [3.23, 2.68, 21.87], [1.96, 2.68, 21.87], [3.73, -0.0, 23.39], [1.42, 2.68, 24.93], [0.06, -0.01, 26.48], [3.29, 10.69, 26.44], [2.02, 10.7, 26.47], [3.54, 2.67, 27.93], [1.63, 8.03, 6.58], [10.16, 5.34, 7.98], [3.01, 5.35, 8.0], [1.75, 5.35, 8.02], [3.74, 8.03, 9.58], [1.41, 0.0, 11.06], [0.0, 8.03, 12.6], [3.23, 8.03, 12.6], [1.96, 8.03, 12.6], [3.72, 5.35, 14.15], [1.47, 8.03, 15.69], [0.0, 5.35, 17.24], [3.23, 5.35, 17.24], [1.96, 5.35, 17.24], [3.72, 8.03, 18.78], [1.47, 10.7, 20.33], [0.0, 8.03, 21.87], [3.23, 8.03, 21.87], [1.96, 8.03, 21.87], [3.73, 5.36, 23.41], [1.46, 8.03, 24.95], [0.05, 5.37, 26.49], [3.28, 5.38, 26.47], [2.01, 5.37, 26.49], [3.6, 8.06, 28.08], [6.82, 2.68, 6.58], [4.97, 10.7, 7.98], [8.2, 10.7, 8.0], [6.94, 10.7, 8.02], [8.93, 2.67, 9.58], [6.6, 5.35, 11.06], [5.19, 2.68, 12.6], [8.42, 2.68, 12.6], [7.15, 2.68, 12.6], [8.91, 0.0, 14.15], [6.66, 2.68, 15.69], [5.19, 0.0, 17.24], [8.42, 0.0, 17.24], [7.15, 0.0, 17.24], [8.91, 2.68, 18.78], [6.66, 5.35, 20.33], [5.19, 2.68, 21.87], [8.42, 2.68, 21.87], [7.15, 2.68, 21.87], [8.9, 10.7, 23.41], [6.66, 2.69, 24.97], [5.25, 10.7, 26.46], [8.48, -0.01, 26.49], [7.21, 10.7, 26.5], [8.89, 2.67, 28.08], [6.82, 8.03, 6.58], [4.97, 5.34, 7.98], [8.2, 5.35, 8.0], [6.94, 5.35, 8.02], [8.93, 8.03, 9.58], [6.6, 0.0, 11.06], [5.19, 8.03, 12.6], [8.42, 8.03, 12.6], [7.15, 8.03, 12.6], [8.91, 5.35, 14.15], [6.66, 8.03, 15.69], [5.19, 5.35, 17.24], [8.42, 5.35, 17.24], [7.15, 5.35, 17.24], [8.91, 8.03, 18.78], [6.66, 10.7, 20.33], [5.19, 8.03, 21.87], [8.42, 8.03, 21.87], [7.15, 8.03, 21.87], [8.9, 5.36, 23.42], [6.68, 8.03, 24.97], [5.24, 5.38, 26.49], [8.47, 5.37, 26.5], [7.2, 5.37, 26.52], [8.85, 8.03, 28.18], [5.63, 4.67, 45.31], [7.36, 6.46, 44.34], [5.63, 6.46, 42.21], [7.36, 4.68, 42.22], [5.63, 4.67, 40.09], [7.36, 6.46, 39.19], [5.63, 4.68, 37.25], [7.36, 6.46, 36.36], [5.63, 6.46, 34.21], [7.36, 4.68, 34.22], [5.64, 4.68, 32.09], [7.37, 6.47, 31.07], [9.09, 4.67, 45.31], [0.44, 6.46, 44.34], [9.09, 6.46, 42.21], [0.44, 4.68, 42.22], [9.09, 4.67, 40.09], [0.44, 6.46, 39.19], [9.09, 4.68, 37.25], [0.44, 6.46, 36.36], [9.09, 6.46, 34.21], [0.44, 4.68, 34.22], [9.1, 4.69, 32.09], [0.44, 6.48, 31.07], [2.17, 4.67, 45.31], [3.9, 6.46, 44.34], [2.17, 6.46, 42.21], [3.9, 4.68, 42.22], [2.17, 4.67, 40.09], [3.9, 6.46, 39.19], [2.17, 4.68, 37.25], [3.9, 6.46, 36.36], [2.17, 6.46, 34.21], [3.9, 4.68, 34.22], [2.17, 4.68, 32.09], [3.9, 6.47, 31.09], [5.63, 1.11, 45.31], [7.36, 2.89, 44.34], [5.63, 2.89, 42.21], [7.36, 1.11, 42.22], [5.63, 1.11, 40.09], [7.36, 2.89, 39.19], [5.63, 1.11, 37.25], [7.36, 2.89, 36.36], [5.63, 2.89, 34.2], [7.36, 1.11, 34.22], [5.64, 1.1, 32.09], [7.36, 2.89, 31.08], [9.09, 1.11, 45.31], [0.44, 2.89, 44.34], [9.09, 2.89, 42.21], [0.44, 1.11, 42.22], [9.09, 1.11, 40.09], [0.44, 2.89, 39.19], [9.09, 1.11, 37.25], [0.44, 2.89, 36.36], [9.09, 2.89, 34.2], [0.44, 1.11, 34.22], [9.1, 1.09, 32.1], [0.44, 2.89, 31.06], [2.17, 1.11, 45.31], [3.9, 2.89, 44.34], [2.17, 2.89, 42.21], [3.9, 1.11, 42.22], [2.17, 1.11, 40.09], [3.9, 2.89, 39.19], [2.17, 1.11, 37.25], [3.9, 2.89, 36.36], [2.17, 2.89, 34.2], [3.9, 1.11, 34.22], [2.17, 1.1, 32.09], [3.9, 2.89, 31.12], [5.63, 8.24, 45.31], [7.36, 10.03, 44.34], [5.63, 10.03, 42.21], [7.36, 8.24, 42.22], [5.63, 8.24, 40.09], [7.36, 10.03, 39.19], [5.63, 8.24, 37.25], [7.36, 10.03, 36.36], [5.63, 10.03, 34.21], [7.36, 8.24, 34.23], [5.64, 8.25, 32.1], [7.37, 10.02, 31.07], [9.09, 8.24, 45.31], [0.44, 10.03, 44.34], [9.09, 10.03, 42.21], [0.44, 8.24, 42.22], [9.09, 8.24, 40.09], [0.44, 10.03, 39.19], [9.09, 8.24, 37.25], [0.44, 10.03, 36.36], [9.09, 10.03, 34.21], [0.44, 8.24, 34.23], [9.1, 8.25, 32.12], [0.44, 10.01, 31.07], [2.17, 8.24, 45.31], [3.9, 10.03, 44.34], [2.17, 10.03, 42.21], [3.9, 8.24, 42.22], [2.17, 8.24, 40.09], [3.9, 10.03, 39.19], [2.17, 8.24, 37.25], [3.9, 10.03, 36.36], [2.17, 10.03, 34.21], [3.9, 8.24, 34.22], [2.16, 8.25, 32.11], [3.9, 10.02, 31.07]], "largest_force_eV_per_A": 0.019}, "notes_on_the_results": {"warnings": ["The slab of Rb₂PtC₂ carries a field, by which its levels are put 0.14 eV higher at the interface than in its middle. The values are less sure for that.", "HfSiS has few states at its Fermi level, which its faces, strain or doping can therefore move, and it's calculated without spin–orbit coupling."]}, "run_times": ["structure search with the learned potential PET-MAD and D3 (208 atoms): 316 s on 16 vCPUs (Intel Xeon).", "r²SCAN+rVV10 potentials and edges of a bulk crystal in our DFT code (5 atoms): 4 s on 16 vCPUs (AMD EPYC).", "HSE06 band edges of a bulk crystal in our DFT code (5 atoms): 6 s on 16 vCPUs (AMD EPYC).", "r²SCAN+rVV10 relaxation of a slab in our DFT code, 3 runs (100 to 208 atoms): 93 to 2,858 s each on 16 vCPUs (Intel Xeon).", "r²SCAN+rVV10 single point of a slab in our DFT code (208 atoms): 1,246 s on 60 vCPUs (Intel Xeon).", "r²SCAN+rVV10 single point of a slab in our DFT code, 2 runs (100 to 108 atoms): 270 to 334 s each on 16 vCPUs (Intel Xeon)."]}